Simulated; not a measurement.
{"material": "Pm-3m YPd₃(100) on P-3m1 AgScSe₂(0001)", "family": "metals on semiconductors and insulators", "design": {"substrate": "AgScSe2", "film": "YPd3", "fit": 1}, "method": "One abrupt interface between two stoichiometric slabs in vacuum, at 0 K, with the film strained to the substrate. Indices are on the axes of each space group's standard setting. Each crystal was relaxed beforehand in r²SCAN+rVV10 in VASP. The learned potential PET-MAD ranked its faces and endings, and with D3 chose the arrangement, and but for magnetic metals and some other magnets set the film's thinning and inner displacements and each slab's far face, which DFT holds as they are. r²SCAN+rVV10 in our DFT code (PAW, 480 eV, dipole correction) relaxed up to 6 Å on each side of the interface, and the same atoms of each slab alone, for up to three pairs of endings. The values are those of the pair with the highest work of separation less the cost of its two cuts, which is the potential's less what the bare slabs gain in DFT. Band edges are those of the unstrained bulk crystals in HSE06, plus any spin–orbit shift from r²SCAN in VASP, lined up by the atoms' potentials in each slab's middle, and followed to the interface along any field there.", "check_against_measurements": {"summary": "The barriers were compared with published measurements on 249 pairs, whatever face was measured and with a pair's two barriers related by its measured gap, and were 0.45 eV off for electrons and 0.53 for holes (root mean square), with the largest misses on wide gaps. Their differences between two substrates under one metal beat predicting none, though for electrons only narrowly without the gaps of over 5 eV, but those between two metals on one substrate didn't: they were 0.44 eV off against 0.38, though 70% of those measured at 0.2 eV or more had the right sign. The works were compared with those of 62 pairs, mostly from liquid drops on ceramics or glass and then raised by 28% (the median by which the solid metals' calculated surface energies exceed their liquids' measured surface tensions), and were 0.76 J/m² too high on average, most of all on nitrides, SiC and diamond, and their differences were worse than predicting none (1.04 against 0.54 J/m²). The dipole is unchecked. Where two metals' barriers were calculated to differ by 0.65 eV or more, the measured difference was typically a third of that, so a ranking of metals is the calculation's, and may not hold in real contacts. The 25 electron barriers that were calculated at 0.6 eV or less, with 1.5 eV or more for holes, were 0.5 eV too low on average. About a fifth of the library was added after this comparison: most of its magnets, ordered alloys and semimetals, every crystal of over 24 atoms, and those with Pr, Nd or a noble gas. Eleven electron barriers with those metals, seven of them Cr's, were then 0.77 eV off, or 0.43 without Cr on BN, which was 2.2 eV too low. Three more were stopped unfinished.", "properties": {"electron barrier": {"bar": "missed, with an error in a change of substrate of 0.63 eV, against a bar of 0.40 and 1.31 for predicting no change", "least_change_taken_as_resolved": "0.65 eV"}, "hole barrier": {"bar": "missed, with an error in a change of substrate of 0.80 eV, against a bar of 0.40 and 1.71 for predicting no change", "least_change_taken_as_resolved": "0.8 eV"}}, "failed": {"a barrier's change between two metals on one substrate": "an error of 0.44 eV, against a bar of 0.40 and 0.38 for predicting no change", "work of separation": "an error in a change of 1.04 J/m², against a bar of 0.45 and 0.54 for predicting no change"}}, "known_limit": "Against measurements of liquid metals on crystals with a gap, this method's works of separation did worse than predicting no change. They are those of ideal, clean faces, and can be many times the measured ones, above all on diamond, SiC and nitrides.", "warnings": ["Nothing tests how far the two crystals would react in time, or whether this interface could be grown. Other faces, endings or oxygen contents can give very different values."], "caution": "Some of these results are doubtful; see the notes after them.", "substrate": {"formula": "AgScSe2", "space_group": "P-3m1", "lattice_lengths_A": [3.885, 3.885, 6.591], "face": "(0001)", "cells_in_the_ending": 2, "outer_planes_before_relaxing": "Ag, Se₂ at 1.8 Å", "on_the_relaxed_bare_face": "each element's outermost atom lies at a depth of 0.0 Å for Ag, 1.3 Å for Se and 2.8 Å for Sc", "hse06_gap_eV": 1.35, "r2scan_rvv10_gap_without_spin_orbit_coupling_eV": 0.91, "spin_orbit_coupling_included": true, "bare_ionisation_energy_eV": 4.18, "bare_electron_affinity_eV": 2.82}, "film": {"formula": "YPd3", "space_group": "Pm-3m", "lattice_lengths_A": [4.083, 4.083, 4.083], "face": "(100)", "cells_in_the_ending": 1, "outer_planes_before_relaxing": "Pd₂, YPd at 2.0 Å", "on_the_relaxed_bare_face": "each element's outermost atom lies at a depth of 0.0 Å for Pd and 2.1 Å for Y", "note": "The lattice lengths are the unstrained crystal's, and the bare levels the strained film's.", "bare_work_function_eV": 4.88}, "fit": "5 cells of YPd₃(100) on 6 of AgScSe₂(0001), with [010] along [2-1-10], in 78.4 Å² and 156 atoms; the film is strained by −1.1% and −4.9% in the plane and +3.1% along its normal", "values": {"electron_barrier_eV": 1.09, "hole_barrier_eV": 0.26, "work_of_separation_J_per_m2": 1.62, "shortest_distance_across_A": 2.65, "interface_dipole_eV": 0.96}, "standard_errors": {"electron_barrier_eV": 0.36, "hole_barrier_eV": 0.36, "interface_dipole_eV": 0.19, "shortest_distance_across_A": 0.05}, "definitions": {"electron_barrier_eV": "The substrate's conduction edge less the Fermi level.", "hole_barrier_eV": "The Fermi level less the substrate's valence edge.", "work_of_separation_J_per_m2": "The energy to part the interface into two relaxed slabs, with the film still strained.", "shortest_distance_across_A": "The shortest distance between an atom of the substrate and one of the film.", "interface_dipole_eV": "How far joining raises the film's levels against the substrate's, from where a common vacuum level puts them.", "standard_errors": "Rough allowances for tied endings, a field in a slab, charge in r²SCAN's bands or a semimetal's gap on the k-mesh. They aren't statistical, and leave out the method's own error."}, "search": ["the learned potential PET-MAD, with D3's dispersion, relaxed 32 placings of 2 pairs of endings, and has a work of separation of 1.69 J/m² for this one", "AgScSe₂(0001) is made neutral by a partly filled outer plane, and ends, before relaxing and in 2 cells of its face, in Ag, Se₂ at 1.8 Å", "YPd₃ ends, before relaxing and in one cell of its face, in Pd₂, YPd at 2.0 Å"], "other_endings": ["in the same DFT with YPd₃ ending in YPd, Pd₂ at 2.0 Å, which ranks 0.01 J/m² behind: electron barrier 0.37 eV, hole barrier 0.98 eV, dipole +0.59 eV and work of separation 1.62 J/m², with a bare work function of 3.78 eV for YPd₃ and Pd–Ag nearest across (its joined cell's furthest atom, of Y, moved 1.09 Å; less sure, for the start of a reaction or of mixing)", "another pair of endings ties with the first, in this ranking or in the potential's alone, so its values could have come first"], "bonding": "shortest distance across 2.65 Å (Pd–Ag, the film's atom first); contacts within 1.17 times their covalent radii and 0.7 Å of both atoms' shortest: Pd–Ag 15.3 per nm² at 2.65–2.78 Å, Pd–Se 1.3 per nm² at 2.95 Å", "structure": {"cell_A": [[-1.943, 3.365, 0.0], [-17.483, -10.094, 0.0], [0.0, 0.0, 51.2]], "symbols": "Ag Se Se Sc Sc Se Se Ag Ag Se Se Sc Sc Se Se Ag Ag Se Se Sc Sc Se Se Ag Ag Se Se Sc Sc Se Se Ag Ag Se Se Sc Sc Se Se Ag Ag Se Se Sc Sc Se Se Ag Ag Se Se Sc Sc Se Se Ag Ag Se Se Sc Sc Se Se Ag Ag Se Se Sc Sc Se Se Ag Ag Se Se Sc Sc Se Se Ag Ag Se Se Sc Sc Se Se Ag Ag Se Se Sc Sc Se Se Ag Y Pd Pd Pd Y Pd Pd Pd Y Pd Pd Pd Y Pd Pd Pd Y Pd Pd Pd Y Pd Pd Pd Y Pd Pd Pd Y Pd Pd Pd Y Pd Pd Pd Y Pd Pd Pd Y Pd Pd Pd Y Pd Pd Pd Y Pd Pd Pd Y Pd Pd Pd Y Pd Pd Pd", "substrate_atoms": 96, "positions_from_the_learned_potential_A": [[-0.02, -0.0, 6.72], [-1.98, -1.13, 8.05], [-5.79, -1.09, 8.05], [-0.04, -0.02, 9.65], [-3.84, 0.03, 9.56], [-1.94, 1.12, 11.16], [-3.88, -2.24, 11.09], [0.0, 0.0, 12.89], [-3.89, -0.0, 12.89], [-3.89, 2.24, 14.64], [-5.83, -1.12, 14.64], [0.0, 0.0, 16.18], [-3.89, -0.0, 16.18], [-1.94, 1.12, 17.72], [-3.89, -2.24, 17.72], [0.0, 0.0, 19.48], [-3.89, -0.0, 19.48], [-3.89, 2.24, 21.24], [-5.83, -1.12, 21.24], [0.0, 0.0, 22.77], [-3.89, -0.0, 22.77], [-1.94, 1.12, 24.31], [-3.89, -2.24, 24.31], [0.0, 0.0, 26.07], [-3.89, -0.0, 26.07], [-3.89, 2.24, 27.84], [-5.77, -1.09, 27.81], [-0.1, -0.06, 29.42], [-3.8, 0.05, 29.44], [-1.92, 1.13, 31.07], [-5.75, 1.17, 30.86], [-5.92, -1.18, 32.1], [-5.85, -3.37, 6.72], [-7.8, -4.5, 8.05], [-11.62, -4.46, 8.05], [-5.86, -3.38, 9.65], [-9.67, -3.33, 9.56], [-7.77, -2.24, 11.16], [-9.71, -5.6, 11.09], [-7.77, -0.0, 12.89], [-9.71, -3.36, 12.89], [-9.71, -1.12, 14.64], [-11.66, -4.49, 14.64], [-7.77, -0.0, 16.18], [-9.71, -3.36, 16.18], [-7.77, -2.24, 17.72], [-9.71, -5.61, 17.72], [-7.77, -0.0, 19.48], [-9.71, -3.36, 19.48], [-9.71, -1.12, 21.24], [-11.66, -4.49, 21.24], [-7.77, -0.0, 22.77], [-9.71, -3.36, 22.77], [-7.77, -2.24, 24.31], [-9.71, -5.61, 24.31], [-7.77, -0.0, 26.07], [-9.71, -3.36, 26.07], [-9.73, -1.13, 27.74], [-11.76, -4.55, 27.91], [-7.71, 0.03, 29.28], [-9.78, -3.4, 29.21], [-7.79, -2.25, 30.66], [-11.67, -2.26, 30.83], [-9.59, -3.29, 32.18], [-11.68, -6.73, 6.72], [-13.63, -7.86, 8.05], [-17.45, -7.82, 8.05], [-11.69, -6.75, 9.65], [-15.5, -6.7, 9.56], [-13.6, -5.61, 11.16], [-15.53, -8.97, 11.09], [-11.66, -6.73, 12.89], [-15.54, -6.73, 12.89], [-15.54, -4.49, 14.64], [-17.48, -7.85, 14.64], [-11.66, -6.73, 16.18], [-15.54, -6.73, 16.18], [-13.6, -5.61, 17.72], [-15.54, -8.97, 17.72], [-11.66, -6.73, 19.48], [-15.54, -6.73, 19.48], [-15.54, -4.49, 21.24], [-17.48, -7.85, 21.24], [-11.66, -6.73, 22.77], [-15.54, -6.73, 22.77], [-13.6, -5.61, 24.31], [-15.54, -8.97, 24.31], [-11.66, -6.73, 26.07], [-15.54, -6.73, 26.07], [-15.49, -4.46, 27.78], [-17.52, -7.87, 27.83], [-11.74, -6.78, 29.57], [-15.48, -6.69, 29.25], [-13.7, -5.67, 31.09], [-17.52, -5.63, 30.6], [-16.33, -7.19, 32.17], [-12.15, -2.53, 44.48], [-9.43, -3.21, 44.19], [-10.4, -1.52, 42.26], [-11.18, -4.21, 42.28], [-12.15, -2.53, 40.15], [-9.43, -3.21, 40.15], [-10.4, -1.52, 38.1], [-11.19, -4.22, 38.1], [-12.17, -2.55, 36.01], [-9.44, -3.21, 36.05], [-10.43, -1.54, 34.04], [-11.25, -4.26, 33.99], [-8.65, -0.51, 44.48], [-5.93, -1.19, 44.19], [-6.9, 0.49, 42.26], [-7.68, -2.2, 42.28], [-8.65, -0.52, 40.15], [-5.93, -1.19, 40.15], [-6.89, 0.5, 38.08], [-7.67, -2.19, 38.09], [-8.65, -0.51, 35.98], [-5.92, -1.18, 36.01], [-6.9, 0.5, 33.99], [-7.7, -2.21, 33.94], [-5.16, 1.51, 44.48], [-2.44, 0.83, 44.19], [-3.41, 2.51, 42.26], [-4.18, -0.18, 42.28], [-5.16, 1.5, 40.15], [-2.44, 0.83, 40.15], [-3.39, 2.52, 38.05], [-4.17, -0.17, 38.07], [-5.13, 1.52, 35.94], [-2.43, 0.84, 35.92], [-3.43, 2.5, 33.77], [-4.15, -0.16, 33.89], [-19.14, -6.57, 44.48], [-16.42, -7.24, 44.19], [-17.39, -5.56, 42.26], [-18.17, -8.25, 42.28], [-19.14, -6.57, 40.15], [-16.42, -7.24, 40.15], [-17.41, -5.57, 38.05], [-18.17, -8.25, 38.03], [-19.16, -6.58, 35.85], [-16.43, -7.24, 35.94], [-17.37, -5.55, 33.95], [-18.24, -8.3, 33.75], [-15.65, -4.55, 44.48], [-12.93, -5.22, 44.19], [-13.9, -3.54, 42.26], [-14.67, -6.23, 42.28], [-15.65, -4.55, 40.15], [-12.93, -5.22, 40.15], [-13.92, -3.55, 38.09], [-14.7, -6.24, 38.06], [-15.63, -4.54, 35.92], [-12.94, -5.23, 36.01], [-13.86, -3.52, 33.85], [-14.53, -6.15, 33.83]], "relaxed_positions_A": [[-0.02, -0.0, 6.72], [-1.98, -1.13, 8.05], [-5.79, -1.09, 8.05], [-0.04, -0.02, 9.65], [-3.84, 0.03, 9.56], [-1.94, 1.12, 11.16], [-3.88, -2.24, 11.09], [0.0, 0.0, 12.89], [-3.89, 0.0, 12.89], [-3.89, 2.24, 14.64], [-5.83, -1.12, 14.64], [0.0, 0.0, 16.18], [-3.89, 0.0, 16.18], [-1.94, 1.12, 17.72], [-3.89, -2.24, 17.72], [0.0, 0.0, 19.48], [-3.89, 0.0, 19.48], [-3.89, 2.24, 21.24], [-5.83, -1.12, 21.24], [0.0, 0.0, 22.77], [-3.89, 0.0, 22.77], [-1.94, 1.12, 24.31], [-3.89, -2.24, 24.31], [0.0, 0.0, 26.07], [-3.89, 0.0, 26.07], [-3.89, 2.24, 27.83], [-5.77, -1.09, 27.8], [-0.09, -0.05, 29.41], [-3.8, 0.05, 29.41], [-1.93, 1.13, 31.07], [-5.74, 1.17, 30.85], [-5.9, -1.17, 32.11], [-5.85, -3.37, 6.72], [-7.8, -4.5, 8.05], [-11.62, -4.46, 8.05], [-5.86, -3.38, 9.65], [-9.67, -3.33, 9.56], [-7.77, -2.24, 11.16], [-9.71, -5.6, 11.09], [-7.77, 0.0, 12.89], [-9.71, -3.36, 12.89], [-9.71, -1.12, 14.64], [-11.66, -4.49, 14.64], [-7.77, 0.0, 16.18], [-9.71, -3.36, 16.18], [-7.77, -2.24, 17.72], [-9.71, -5.61, 17.72], [-7.77, 0.0, 19.48], [-9.71, -3.36, 19.48], [-9.71, -1.12, 21.24], [-11.66, -4.49, 21.24], [-7.77, 0.0, 22.77], [-9.71, -3.36, 22.77], [-7.77, -2.24, 24.31], [-9.71, -5.61, 24.31], [-7.77, 0.0, 26.07], [-9.71, -3.36, 26.07], [-9.72, -1.13, 27.74], [-11.76, -4.55, 27.9], [-7.71, 0.04, 29.29], [-9.78, -3.41, 29.2], [-7.77, -2.25, 30.69], [-11.68, -2.26, 30.83], [-9.59, -3.3, 32.19], [-11.68, -6.73, 6.72], [-13.63, -7.86, 8.05], [-17.45, -7.82, 8.05], [-11.69, -6.75, 9.65], [-15.5, -6.7, 9.56], [-13.6, -5.61, 11.16], [-15.53, -8.97, 11.09], [-11.66, -6.73, 12.89], [-15.54, -6.73, 12.89], [-15.54, -4.49, 14.64], [-17.48, -7.85, 14.64], [-11.66, -6.73, 16.18], [-15.54, -6.73, 16.18], [-13.6, -5.61, 17.72], [-15.54, -8.97, 17.72], [-11.66, -6.73, 19.48], [-15.54, -6.73, 19.48], [-15.54, -4.49, 21.24], [-17.48, -7.85, 21.24], [-11.66, -6.73, 22.77], [-15.54, -6.73, 22.77], [-13.6, -5.61, 24.31], [-15.54, -8.97, 24.31], [-11.66, -6.73, 26.07], [-15.54, -6.73, 26.07], [-15.5, -4.46, 27.76], [-17.53, -7.88, 27.83], [-11.74, -6.78, 29.54], [-15.49, -6.7, 29.24], [-13.69, -5.66, 31.08], [-17.5, -5.62, 30.59], [-16.36, -7.2, 32.18], [-12.15, -2.53, 44.49], [-9.43, -3.21, 44.21], [-10.4, -1.52, 42.28], [-11.18, -4.22, 42.3], [-12.15, -2.54, 40.17], [-9.43, -3.21, 40.17], [-10.4, -1.52, 38.11], [-11.19, -4.22, 38.12], [-12.18, -2.55, 36.04], [-9.44, -3.21, 36.06], [-10.46, -1.55, 34.04], [-11.25, -4.25, 34.01], [-8.66, -0.51, 44.49], [-5.94, -1.19, 44.21], [-6.91, 0.49, 42.28], [-7.68, -2.2, 42.3], [-8.66, -0.52, 40.17], [-5.94, -1.19, 40.17], [-6.9, 0.5, 38.09], [-7.68, -2.19, 38.09], [-8.65, -0.51, 35.98], [-5.92, -1.18, 36.02], [-6.88, 0.51, 33.99], [-7.71, -2.21, 33.92], [-5.16, 1.5, 44.49], [-2.44, 0.83, 44.21], [-3.41, 2.51, 42.28], [-4.19, -0.18, 42.3], [-5.16, 1.5, 40.17], [-2.44, 0.83, 40.17], [-3.4, 2.52, 38.07], [-4.17, -0.17, 38.09], [-5.14, 1.52, 35.97], [-2.43, 0.83, 35.95], [-3.42, 2.51, 33.8], [-4.16, -0.16, 33.92], [-19.15, -6.57, 44.49], [-16.43, -7.24, 44.21], [-17.4, -5.56, 42.28], [-18.17, -8.25, 42.3], [-19.15, -6.57, 40.17], [-16.43, -7.24, 40.17], [-17.41, -5.57, 38.07], [-18.18, -8.26, 38.06], [-19.16, -6.58, 35.91], [-16.43, -7.25, 35.98], [-17.39, -5.56, 33.98], [-18.23, -8.29, 33.81], [-15.65, -4.55, 44.49], [-12.93, -5.23, 44.21], [-13.9, -3.54, 42.28], [-14.68, -6.23, 42.3], [-15.65, -4.55, 40.17], [-12.93, -5.22, 40.17], [-13.92, -3.55, 38.1], [-14.69, -6.24, 38.07], [-15.65, -4.55, 35.94], [-12.95, -5.24, 36.02], [-13.87, -3.53, 33.87], [-14.56, -6.17, 33.85]], "largest_force_eV_per_A": 0.031}, "notes_on_the_results": {"warnings": ["AgScSe₂'s bare levels, and so the dipole, are those of its partly filled plane, and may be far from a real surface's. So may the line-up, where the crystals hardly bond.", "The joined cell has rearranged, moving an atom of Ag in AgScSe₂ by 2.4 Å, and another search could end elsewhere."]}, "run_times": ["structure search with the learned potential PET-MAD and D3 (156 atoms): 203 s on 16 vCPUs (Intel Xeon).", "r²SCAN+rVV10 potentials and edges of a bulk crystal in our DFT code (4 atoms): 3 s on 16 vCPUs (AMD EPYC).", "HSE06 band edges of a bulk crystal in our DFT code (4 atoms): 14 s on 16 vCPUs (AMD EPYC).", "r²SCAN+rVV10 relaxation of a slab in our DFT code, 5 runs (60 to 156 atoms): 105 to 1,061 s each on 16 vCPUs (AMD EPYC, Intel Xeon).", "r²SCAN+rVV10 single point of a slab in our DFT code, 2 runs (156 atoms): 212 to 260 s each on 60 vCPUs (AMD EPYC).", "r²SCAN+rVV10 single point of a slab in our DFT code, 3 runs (60 to 96 atoms): 119 to 278 s each on 16 vCPUs (Intel Xeon)."]}